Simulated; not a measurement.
{"material": "F-43m SiGe(110) on I4₁/amd HfSiO₄(101)", "family": "junctions of semiconductors and insulators", "design": {"substrate": "HfSiO4", "film": "SiGe", "fit": 1}, "method": "One abrupt interface between two stoichiometric slabs in vacuum, at 0 K, with the film strained to the substrate. Indices are on the axes of each space group's standard setting. Each crystal was relaxed beforehand in r²SCAN+rVV10 in VASP. The learned potential PET-MAD ranked its faces and endings, and with D3 chose the arrangement, and but for magnetic metals and some other magnets set the film's thinning and inner displacements and each slab's far face, which DFT holds as they are. r²SCAN+rVV10 in our DFT code (PAW, 480 eV, dipole correction) relaxed up to 6 Å on each side of the interface, and the same atoms of each slab alone, for up to three pairs of endings. The values are those of the pair with the highest work of separation less the cost of its two cuts, which is the potential's less what the bare slabs gain in DFT. Band edges are those of the unstrained bulk crystals in HSE06, plus any spin–orbit shift from r²SCAN in VASP, lined up by the atoms' potentials in each slab's middle, and followed to the interface along any field there.", "check_against_measurements": {"summary": "The valence offsets were compared with published measurements on 103 pairs, whatever face was measured, and the conduction offsets on 40, many of them derived from measured gaps. They were 0.91 and 0.93 eV off (root mean square). Half of the valence offsets were within 0.38 eV, but 19 missed by over 1 eV, and the worst by 3.9 eV. Sorted afterwards, those with a face that is said to be made neutral by a partly filled plane, or with a warning of a field, did no better than predicting no change, and those with a gap of over 6 eV were about 1.2 eV off. The work and the dipole are unchecked. About a fifth of the library was added after this comparison: most of its magnets, ordered alloys and semimetals, every crystal of over 24 atoms, and those with Pr, Nd or a noble gas.", "properties": {"valence offset": {"bar": "missed, with a mean error in a change of 0.92 eV, against a bar of 0.35 and 1.76 for predicting no change", "least_change_taken_as_resolved": "0.95 eV"}, "conduction offset": {"bar": "missed, with a mean error in a change of 0.70 eV, against a bar of 0.35 and 1.42 for predicting no change", "least_change_taken_as_resolved": "0.95 eV"}}}, "known_limit": "Our DFT code often warns that a k-mesh, which is shifted off Γ, lacks the crystal's symmetry. For 107 bulk crystals with that warning, the HSE06 gaps were within 0.1 eV of VASP's. Its effect on the slabs is untested.", "warnings": ["Nothing tests how far the two crystals would react in time, or whether this interface could be grown. Other faces, endings or oxygen contents can give very different values."], "caution": "Some of these results are doubtful; see the notes after them.", "substrate": {"formula": "HfSiO4", "space_group": "I4_1/amd", "lattice_lengths_A": [6.557, 6.557, 5.963], "face": "(101)", "cells_in_the_ending": 1, "outer_planes_before_relaxing": "Hf, O₃ at 0.4 Å, SiO at 1.1 Å, SiO at 2.2 Å", "on_the_relaxed_bare_face": "each element's outermost atom lies at a depth of 0.0 Å for O, 0.2 Å for Hf and 0.8 Å for Si", "hse06_gap_eV": 7.29, "r2scan_rvv10_gap_without_spin_orbit_coupling_eV": 6.06, "spin_orbit_coupling_included": true, "bare_ionisation_energy_eV": 7.26, "bare_electron_affinity_eV": -0.03}, "film": {"formula": "SiGe", "space_group": "F-43m", "lattice_lengths_A": [5.53, 5.53, 5.53], "face": "(110)", "cells_in_the_ending": 1, "outer_planes_before_relaxing": "SiGe, SiGe at 2.0 Å", "on_the_relaxed_bare_face": "each element's outermost atom lies at a depth of 0.0 Å for Ge and 0.8 Å for Si", "note": "The lattice lengths are the unstrained crystal's, and the bare levels the strained film's.", "hse06_gap_eV": 1.01, "r2scan_rvv10_gap_without_spin_orbit_coupling_eV": 0.72, "spin_orbit_coupling_included": true, "bare_ionisation_energy_eV": 5.15, "bare_electron_affinity_eV": 4.14}, "fit": "4 cells of SiGe(110) on 3 of HfSiO₄(101), with [001] along [1-1-1], in 87.2 Å² and 284 atoms; the film is strained by +2.7% and −1.9% in the plane and +0.0% along its normal", "values": {"valence_offset_eV": 3.04, "conduction_offset_eV": -3.24, "work_of_separation_J_per_m2": 0.77, "shortest_distance_across_A": 1.76, "interface_dipole_eV": 0.93, "alignment": "straddling (type I), with the lower conduction edge in SiGe and the higher valence edge in SiGe"}, "standard_errors": {}, "definitions": {"valence_offset_eV": "The film's valence edge less the substrate's.", "conduction_offset_eV": "The film's conduction edge less the substrate's.", "work_of_separation_J_per_m2": "The energy to part the interface into two relaxed slabs, with the film still strained.", "shortest_distance_across_A": "The shortest distance between an atom of the substrate and one of the film.", "interface_dipole_eV": "How far joining raises the film's levels against the substrate's, from where a common vacuum level puts them."}, "search": ["the learned potential PET-MAD, with D3's dispersion, relaxed 32 placings, and has a work of separation of 0.78 J/m² for this one", "HfSiO₄ ends, before relaxing and in one cell of its face, in Hf, O₃ at 0.4 Å, SiO at 1.1 Å, SiO at 2.2 Å", "SiGe ends, before relaxing and in one cell of its face, in SiGe, SiGe at 2.0 Å", "the far face of SiGe, away from the interface, is capped with hydrogen, which the count of atoms includes"], "other_endings": [], "bonding": "shortest distance across 1.76 Å (Si–O, the film's atom first); contacts within 1.17 times their covalent radii and 0.7 Å of both atoms' shortest: Si–O 1.1 per nm² at 1.76 Å, Ge–O 1.1 per nm² at 1.98 Å, Ge–Hf 3.4 per nm² at 2.76–3.23 Å, Si–Hf 2.3 per nm² at 2.80–2.94 Å", "structure": {"cell_A": [[5.512, 0.0, 0.0], [-0.675, 15.814, 0.0], [0.0, 0.0, 60.48]], "symbols": "Hf O O O O Si Si O O O O Hf Hf O O O O Si Si O O O O Hf Hf O O O O Si Si O O O O Hf Hf O O O O Si Si O O O O Hf Hf O O O O Si Si O O O O Hf Hf O O O O Si Si O O O O Hf Hf O O O O Si Si O O O O Hf Hf O O O O Si Si O O O O Hf Hf O O O O Si Si O O O O Hf Hf O O O O Si Si O O O O Hf Hf O O O O Si Si O O O O Hf Hf O O O O Si Si O O O O Hf Hf O O O O Si Si O O O O Hf Hf O O O O Si Si O O O O Hf Hf O O O O Si Si O O O O Hf Ge Si Ge Si Ge Si Ge Si Ge Si Ge Si Ge Si Ge Si Ge Si Ge Si Ge Si Ge Si H H Ge Si Ge Si Ge Si Ge Si Ge Si Ge Si Ge Si Ge Si Ge Si Ge Si Ge Si Ge Si H H Ge Si Ge Si Ge Si Ge Si Ge Si Ge Si Ge Si Ge Si Ge Si Ge Si Ge Si Ge Si H H Ge Si Ge Si Ge Si Ge Si Ge Si Ge Si Ge Si Ge Si Ge Si Ge Si Ge Si Ge Si H H", "substrate_atoms": 180, "positions_from_the_learned_potential_A": [[4.5, 3.33, 7.58], [3.13, 4.77, 7.41], [-0.03, 1.6, 7.41], [2.88, 2.13, 7.87], [0.55, 4.49, 8.23], [0.28, 0.2, 8.15], [2.95, 2.19, 9.45], [4.29, 3.17, 9.6], [0.4, 0.3, 9.83], [1.69, 2.77, 10.26], [3.14, 0.81, 10.26], [0.31, 4.31, 10.55], [1.39, 1.03, 11.62], [-0.04, 2.54, 11.97], [4.03, 4.49, 11.97], [1.27, 5.02, 12.24], [2.86, 2.11, 12.73], [4.16, 3.08, 12.75], [1.41, 5.12, 13.85], [1.1, 0.81, 13.87], [4.3, 3.18, 14.36], [4.0, 0.39, 14.64], [1.55, 3.71, 14.64], [2.55, 1.89, 14.95], [5.31, 3.93, 16.05], [2.24, 0.15, 16.36], [0.8, 2.1, 16.36], [3.55, 2.63, 16.65], [1.25, 5.0, 17.14], [0.94, 0.69, 17.16], [3.69, 2.73, 18.26], [5.0, 3.7, 18.28], [1.08, 0.8, 18.77], [2.39, 3.28, 19.06], [3.83, 1.33, 19.06], [0.94, 4.77, 19.36], [2.08, 1.54, 20.47], [0.63, 3.03, 20.77], [4.7, 4.99, 20.77], [0.33, 0.24, 21.06], [3.53, 2.61, 21.55], [4.84, 3.58, 21.57], [0.47, 0.35, 22.67], [1.77, 1.31, 22.69], [4.96, 3.66, 23.19], [4.66, 0.87, 23.45], [2.23, 4.21, 23.45], [3.24, 2.38, 23.79], [0.46, 4.41, 24.85], [2.86, 0.59, 25.17], [1.53, 2.63, 25.16], [4.36, 2.94, 25.59], [0.23, 0.32, 25.89], [1.6, 1.23, 25.96], [4.37, 3.3, 27.19], [0.14, 4.29, 27.14], [1.66, 1.34, 27.55], [2.97, 3.85, 27.65], [4.67, 2.2, 28.49], [0.19, 0.03, 28.04], [0.6, 8.6, 7.58], [4.74, 10.04, 7.41], [1.58, 6.87, 7.41], [4.49, 7.4, 7.87], [2.16, 9.76, 8.23], [1.89, 5.48, 8.15], [4.57, 7.46, 9.45], [0.39, 8.45, 9.6], [2.02, 5.57, 9.83], [3.3, 8.04, 10.26], [4.75, 6.08, 10.26], [1.92, 9.58, 10.55], [3.0, 6.3, 11.62], [1.57, 7.81, 11.97], [0.13, 9.76, 11.97], [2.88, 10.29, 12.24], [4.47, 7.39, 12.73], [0.26, 8.35, 12.75], [3.02, 10.39, 13.85], [2.71, 6.08, 13.87], [0.4, 8.45, 14.36], [0.1, 5.66, 14.64], [3.16, 8.98, 14.64], [4.16, 7.16, 14.95], [1.41, 9.2, 16.05], [3.85, 5.42, 16.36], [2.41, 7.37, 16.36], [5.17, 7.9, 16.65], [2.86, 10.27, 17.14], [2.55, 5.96, 17.16], [-0.21, 8.0, 18.26], [1.1, 8.97, 18.28], [2.69, 6.07, 18.77], [4.0, 8.55, 19.06], [-0.07, 6.6, 19.06], [2.55, 10.04, 19.36], [3.69, 6.81, 20.47], [2.24, 8.31, 20.77], [0.8, 10.26, 20.77], [1.94, 5.51, 21.06], [5.15, 7.89, 21.55], [0.94, 8.85, 21.57], [2.08, 5.62, 22.67], [3.38, 6.58, 22.69], [1.07, 8.94, 23.18], [0.75, 6.14, 23.42], [3.83, 9.48, 23.45], [4.85, 7.66, 23.77], [2.05, 9.68, 24.86], [4.52, 5.89, 25.13], [3.14, 7.91, 25.17], [0.36, 8.35, 25.52], [1.91, 5.59, 25.78], [3.26, 6.5, 25.94], [0.47, 8.48, 27.16], [1.75, 9.52, 27.1], [3.35, 6.55, 27.53], [4.69, 9.12, 27.84], [0.72, 7.13, 27.97], [1.7, 5.4, 27.89], [2.21, 13.87, 7.58], [0.84, 15.31, 7.41], [3.19, 12.14, 7.41], [0.59, 12.67, 7.87], [3.77, 15.03, 8.23], [3.5, 10.75, 8.15], [0.67, 12.73, 9.45], [2.0, 13.72, 9.6], [3.63, 10.84, 9.83], [4.91, 13.31, 10.26], [0.85, 11.35, 10.26], [3.53, 14.85, 10.55], [4.61, 11.57, 11.62], [3.19, 13.08, 11.97], [1.74, 15.03, 11.97], [4.49, 15.56, 12.24], [0.57, 12.66, 12.73], [1.87, 13.62, 12.75], [4.63, 15.66, 13.85], [4.32, 11.35, 13.87], [2.01, 13.72, 14.36], [1.71, 10.93, 14.64], [4.77, 14.25, 14.64], [0.26, 12.43, 14.95], [3.02, 14.47, 16.05], [-0.05, 10.69, 16.36], [4.02, 12.64, 16.36], [1.27, 13.17, 16.65], [4.47, 15.54, 17.14], [4.16, 11.24, 17.16], [1.41, 13.27, 18.26], [2.71, 14.24, 18.28], [4.3, 11.34, 18.77], [0.1, 13.82, 19.06], [1.55, 11.87, 19.06], [4.16, 15.31, 19.36], [-0.21, 12.08, 20.47], [3.85, 13.58, 20.77], [2.41, 15.53, 20.77], [3.55, 10.79, 21.06], [1.25, 13.16, 21.55], [2.55, 14.12, 21.57], [3.69, 10.89, 22.67], [5.0, 11.85, 22.69], [2.68, 14.21, 23.2], [2.37, 11.43, 23.44], [-0.06, 14.76, 23.48], [0.94, 12.92, 23.79], [3.66, 14.95, 24.88], [0.6, 11.18, 25.16], [4.75, 13.19, 25.2], [2.03, 13.55, 25.63], [3.49, 10.86, 25.85], [4.85, 11.78, 25.98], [2.11, 13.78, 27.25], [3.39, 14.81, 27.22], [4.91, 11.82, 27.57], [0.77, 14.4, 27.87], [2.35, 12.48, 28.3], [3.36, 10.52, 27.93], [-0.44, 14.61, 51.82], [0.97, 12.67, 51.83], [2.88, 0.78, 49.9], [3.66, 14.65, 49.9], [-0.47, 14.62, 47.94], [1.5, 0.81, 47.94], [2.88, 0.78, 45.99], [3.66, 14.65, 45.99], [-0.46, 14.62, 44.03], [1.5, 0.81, 44.03], [2.88, 0.78, 42.08], [3.66, 14.65, 42.08], [-0.46, 14.62, 40.12], [1.5, 0.81, 40.12], [2.88, 0.78, 38.16], [3.66, 14.65, 38.16], [-0.46, 14.62, 36.21], [1.5, 0.81, 36.21], [2.9, 0.8, 34.29], [3.64, 14.64, 34.29], [-0.48, 14.65, 32.37], [1.46, 0.84, 32.39], [2.52, 0.61, 30.31], [3.76, 14.93, 30.38], [4.18, 14.54, 53.07], [1.85, 12.73, 53.04], [-0.27, 10.65, 51.82], [1.14, 8.72, 51.83], [2.38, 12.64, 49.9], [3.83, 10.69, 49.9], [-0.3, 10.66, 47.94], [0.99, 12.67, 47.94], [2.38, 12.64, 45.99], [3.83, 10.7, 45.99], [-0.3, 10.67, 44.03], [0.99, 12.67, 44.03], [2.38, 12.64, 42.08], [3.83, 10.7, 42.08], [-0.3, 10.67, 40.12], [0.99, 12.67, 40.12], [2.38, 12.64, 38.16], [3.83, 10.7, 38.16], [-0.3, 10.67, 36.21], [0.99, 12.67, 36.21], [2.35, 12.65, 34.19], [3.86, 10.73, 34.25], [-0.16, 10.71, 32.36], [1.05, 12.75, 32.12], [2.71, 12.76, 30.21], [3.63, 10.62, 30.79], [4.34, 10.59, 53.07], [2.02, 8.78, 53.04], [-0.11, 6.7, 51.82], [1.31, 4.77, 51.83], [2.54, 8.68, 49.9], [4.0, 6.74, 49.9], [-0.13, 6.71, 47.94], [1.16, 8.72, 47.94], [2.55, 8.69, 45.99], [4.0, 6.74, 45.99], [-0.13, 6.71, 44.03], [1.16, 8.72, 44.03], [2.55, 8.69, 42.08], [4.0, 6.74, 42.08], [-0.13, 6.71, 40.12], [1.16, 8.72, 40.12], [2.55, 8.69, 38.16], [4.0, 6.74, 38.16], [-0.13, 6.71, 36.21], [1.16, 8.72, 36.21], [2.58, 8.7, 34.26], [3.99, 6.73, 34.25], [-0.06, 6.72, 32.33], [1.25, 8.74, 32.27], [2.38, 8.68, 30.16], [3.7, 6.75, 30.73], [4.51, 6.63, 53.07], [2.19, 4.82, 53.04], [0.06, 2.75, 51.82], [1.48, 0.81, 51.83], [2.71, 4.73, 49.9], [4.16, 2.79, 49.9], [0.04, 2.76, 47.94], [1.33, 4.76, 47.94], [2.71, 4.74, 45.99], [4.17, 2.79, 45.99], [0.04, 2.76, 44.03], [1.33, 4.77, 44.03], [2.71, 4.74, 42.08], [4.17, 2.79, 42.08], [0.04, 2.76, 40.12], [1.33, 4.77, 40.12], [2.71, 4.74, 38.16], [4.17, 2.79, 38.16], [0.04, 2.76, 36.21], [1.33, 4.77, 36.21], [2.68, 4.71, 34.25], [4.19, 2.8, 34.19], [-0.06, 2.69, 32.11], [1.29, 4.69, 32.28], [2.71, 4.65, 30.38], [3.94, 2.52, 30.05], [4.68, 2.68, 53.07], [2.36, 0.87, 53.04]], "relaxed_positions_A": [[4.5, 3.33, 7.58], [3.13, 4.77, 7.41], [-0.03, 1.6, 7.41], [2.88, 2.13, 7.87], [0.55, 4.49, 8.23], [0.28, 0.2, 8.15], [2.95, 2.19, 9.45], [4.29, 3.17, 9.6], [0.4, 0.3, 9.83], [1.69, 2.77, 10.26], [3.14, 0.81, 10.26], [0.31, 4.31, 10.55], [1.39, 1.03, 11.62], [-0.04, 2.54, 11.97], [4.03, 4.49, 11.97], [1.27, 5.02, 12.24], [2.86, 2.11, 12.73], [4.16, 3.08, 12.75], [1.41, 5.12, 13.85], [1.1, 0.81, 13.87], [4.3, 3.18, 14.36], [4.0, 0.39, 14.64], [1.55, 3.71, 14.64], [2.55, 1.89, 14.95], [5.31, 3.93, 16.05], [2.24, 0.15, 16.36], [0.8, 2.1, 16.36], [3.55, 2.63, 16.65], [1.25, 5.0, 17.14], [0.94, 0.69, 17.16], [3.69, 2.73, 18.26], [5.0, 3.7, 18.28], [1.08, 0.8, 18.77], [2.39, 3.28, 19.06], [3.83, 1.33, 19.06], [0.94, 4.77, 19.36], [2.08, 1.54, 20.47], [0.63, 3.03, 20.77], [4.7, 4.99, 20.77], [0.33, 0.24, 21.06], [3.53, 2.61, 21.55], [4.84, 3.58, 21.57], [0.47, 0.35, 22.67], [1.77, 1.31, 22.69], [4.97, 3.66, 23.19], [4.66, 0.87, 23.45], [2.23, 4.2, 23.44], [3.24, 2.37, 23.79], [0.46, 4.41, 24.85], [2.86, 0.59, 25.17], [1.53, 2.64, 25.15], [4.35, 2.93, 25.6], [0.24, 0.32, 25.89], [1.6, 1.24, 25.95], [4.37, 3.29, 27.2], [0.15, 4.28, 27.14], [1.68, 1.37, 27.54], [2.98, 3.87, 27.65], [4.68, 2.19, 28.49], [0.23, 0.04, 28.05], [0.6, 8.6, 7.58], [4.74, 10.04, 7.41], [1.58, 6.87, 7.41], [4.49, 7.4, 7.87], [2.16, 9.76, 8.23], [1.89, 5.48, 8.15], [4.57, 7.46, 9.45], [0.39, 8.45, 9.6], [2.02, 5.57, 9.83], [3.3, 8.04, 10.26], [4.75, 6.08, 10.26], [1.92, 9.58, 10.55], [3.0, 6.3, 11.62], [1.57, 7.81, 11.97], [0.13, 9.76, 11.97], [2.88, 10.29, 12.24], [4.47, 7.39, 12.73], [0.26, 8.35, 12.75], [3.02, 10.39, 13.85], [2.71, 6.08, 13.87], [0.4, 8.45, 14.36], [0.1, 5.66, 14.64], [3.16, 8.98, 14.64], [4.16, 7.16, 14.95], [1.41, 9.2, 16.05], [3.85, 5.42, 16.36], [2.41, 7.37, 16.36], [5.17, 7.9, 16.65], [2.86, 10.27, 17.14], [2.55, 5.96, 17.16], [-0.21, 8.0, 18.26], [1.1, 8.97, 18.28], [2.69, 6.07, 18.77], [4.0, 8.55, 19.06], [-0.07, 6.6, 19.06], [2.55, 10.04, 19.36], [3.69, 6.81, 20.47], [2.24, 8.31, 20.77], [0.8, 10.26, 20.77], [1.94, 5.51, 21.06], [5.15, 7.89, 21.55], [0.94, 8.85, 21.57], [2.08, 5.62, 22.67], [3.38, 6.58, 22.69], [1.07, 8.94, 23.18], [0.75, 6.14, 23.42], [3.83, 9.48, 23.45], [4.84, 7.66, 23.77], [2.05, 9.68, 24.85], [4.52, 5.89, 25.14], [3.13, 7.91, 25.16], [0.34, 8.35, 25.52], [1.9, 5.58, 25.77], [3.25, 6.5, 25.94], [0.46, 8.48, 27.16], [1.75, 9.52, 27.09], [3.33, 6.56, 27.53], [4.69, 9.15, 27.86], [0.7, 7.12, 27.96], [1.69, 5.4, 27.9], [2.21, 13.87, 7.58], [0.84, 15.31, 7.41], [3.19, 12.14, 7.41], [0.59, 12.67, 7.87], [3.77, 15.03, 8.23], [3.5, 10.75, 8.15], [0.67, 12.73, 9.45], [2.0, 13.72, 9.6], [3.63, 10.84, 9.83], [4.91, 13.31, 10.26], [0.85, 11.35, 10.26], [3.53, 14.85, 10.55], [4.61, 11.57, 11.62], [3.19, 13.08, 11.97], [1.74, 15.03, 11.97], [4.49, 15.56, 12.24], [0.57, 12.66, 12.73], [1.87, 13.62, 12.75], [4.63, 15.66, 13.85], [4.32, 11.35, 13.87], [2.01, 13.72, 14.36], [1.71, 10.93, 14.64], [4.77, 14.25, 14.64], [0.26, 12.43, 14.95], [3.02, 14.47, 16.05], [-0.05, 10.69, 16.36], [4.02, 12.64, 16.36], [1.27, 13.17, 16.65], [4.47, 15.54, 17.14], [4.16, 11.24, 17.16], [1.41, 13.27, 18.26], [2.71, 14.24, 18.28], [4.3, 11.34, 18.77], [0.1, 13.82, 19.06], [1.55, 11.87, 19.06], [4.16, 15.31, 19.36], [-0.21, 12.08, 20.47], [3.85, 13.58, 20.77], [2.41, 15.53, 20.77], [3.55, 10.79, 21.06], [1.25, 13.16, 21.55], [2.55, 14.12, 21.57], [3.69, 10.89, 22.67], [5.0, 11.85, 22.69], [2.68, 14.2, 23.2], [2.37, 11.42, 23.44], [-0.06, 14.76, 23.47], [0.94, 12.92, 23.8], [3.67, 14.95, 24.89], [0.6, 11.18, 25.17], [4.75, 13.19, 25.21], [2.03, 13.54, 25.63], [3.49, 10.85, 25.85], [4.86, 11.78, 25.99], [2.13, 13.78, 27.25], [3.41, 14.81, 27.21], [4.9, 11.82, 27.59], [0.78, 14.4, 27.86], [2.35, 12.47, 28.28], [3.34, 10.53, 27.93], [-0.42, 14.61, 51.8], [0.99, 12.67, 51.81], [2.9, 0.78, 49.88], [3.68, 14.65, 49.88], [-0.45, 14.62, 47.93], [1.52, 0.81, 47.93], [2.9, 0.78, 45.97], [3.68, 14.65, 45.97], [-0.44, 14.62, 44.02], [1.52, 0.81, 44.02], [2.9, 0.78, 42.06], [3.68, 14.65, 42.06], [-0.44, 14.62, 40.11], [1.52, 0.81, 40.11], [2.9, 0.78, 38.15], [3.68, 14.65, 38.15], [-0.44, 14.62, 36.2], [1.52, 0.81, 36.19], [2.9, 0.79, 34.27], [3.66, 14.64, 34.27], [-0.5, 14.65, 32.33], [1.47, 0.83, 32.38], [2.5, 0.6, 30.28], [3.75, 14.94, 30.34], [4.2, 14.54, 53.05], [1.87, 12.73, 53.02], [-0.25, 10.65, 51.8], [1.16, 8.72, 51.81], [2.4, 12.64, 49.88], [3.85, 10.69, 49.88], [-0.28, 10.67, 47.93], [1.01, 12.67, 47.93], [2.4, 12.64, 45.97], [3.85, 10.7, 45.97], [-0.28, 10.67, 44.02], [1.01, 12.67, 44.02], [2.4, 12.64, 42.06], [3.85, 10.7, 42.06], [-0.28, 10.67, 40.11], [1.01, 12.67, 40.11], [2.4, 12.64, 38.15], [3.85, 10.7, 38.15], [-0.28, 10.67, 36.2], [1.01, 12.67, 36.19], [2.37, 12.65, 34.18], [3.86, 10.72, 34.26], [-0.18, 10.71, 32.35], [1.04, 12.75, 32.12], [2.71, 12.77, 30.2], [3.54, 10.59, 30.85], [4.37, 10.59, 53.05], [2.04, 8.78, 53.02], [-0.09, 6.7, 51.8], [1.33, 4.77, 51.81], [2.56, 8.69, 49.88], [4.02, 6.74, 49.88], [-0.11, 6.71, 47.93], [1.18, 8.72, 47.93], [2.57, 8.69, 45.97], [4.02, 6.74, 45.97], [-0.11, 6.72, 44.02], [1.18, 8.72, 44.02], [2.57, 8.69, 42.06], [4.02, 6.74, 42.06], [-0.11, 6.72, 40.11], [1.18, 8.72, 40.11], [2.57, 8.69, 38.15], [4.02, 6.74, 38.15], [-0.11, 6.72, 36.2], [1.18, 8.72, 36.19], [2.59, 8.7, 34.24], [4.01, 6.73, 34.21], [0.0, 6.73, 32.27], [1.28, 8.78, 32.25], [2.37, 8.6, 30.09], [3.7, 6.69, 30.77], [4.53, 6.63, 53.05], [2.21, 4.83, 53.02], [0.08, 2.75, 51.8], [1.5, 0.81, 51.81], [2.73, 4.73, 49.88], [4.18, 2.79, 49.88], [0.06, 2.76, 47.93], [1.35, 4.76, 47.93], [2.73, 4.74, 45.97], [4.19, 2.79, 45.97], [0.06, 2.76, 44.02], [1.35, 4.77, 44.02], [2.73, 4.74, 42.06], [4.19, 2.79, 42.06], [0.06, 2.76, 40.11], [1.35, 4.77, 40.11], [2.73, 4.74, 38.15], [4.19, 2.79, 38.15], [0.06, 2.76, 36.2], [1.35, 4.77, 36.19], [2.71, 4.7, 34.24], [4.19, 2.79, 34.18], [-0.06, 2.69, 32.09], [1.32, 4.69, 32.28], [2.7, 4.61, 30.34], [3.95, 2.49, 30.06], [4.7, 2.68, 53.05], [2.38, 0.87, 53.02]], "largest_force_eV_per_A": 0.078}, "notes_on_the_results": {"warnings": ["Alone, the slab of SiGe has states deep in its gap, as a face that isn't fully reconstructed does. Its bare levels, the dipole and the work may therefore be far from a real surface's, and so may the line-up where the crystals hardly bond.", "The joined cell has next to no gap in r²SCAN, so the offsets depend on how the states there are filled."]}, "run_times": ["structure search with the learned potential PET-MAD and D3 (284 atoms): 877 s on 16 vCPUs (Intel Xeon).", "r²SCAN+rVV10 potentials and edges of a bulk crystal in our DFT code, 2 runs (2 to 12 atoms): 3 to 7 s each on 16 vCPUs (AMD EPYC).", "HSE06 band edges of a bulk crystal in our DFT code, 2 runs (2 to 12 atoms): 4 to 29 s each on 16 vCPUs (AMD EPYC, Intel Xeon).", "r²SCAN+rVV10 relaxation of a slab in our DFT code (284 atoms): 891 s on 60 vCPUs (Intel Xeon).", "r²SCAN+rVV10 single point of a slab in our DFT code (284 atoms): 185 s on 60 vCPUs (AMD EPYC).", "r²SCAN+rVV10 relaxation of a slab in our DFT code, 2 runs (104 to 180 atoms): 105 to 246 s each on 16 vCPUs (AMD EPYC).", "r²SCAN+rVV10 single point of a slab in our DFT code, 2 runs (104 to 180 atoms): 55 to 159 s each on 16 vCPUs (AMD EPYC)."]}